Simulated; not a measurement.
{"step": "CHNH2* → NH2* + CH*", "face": "Mo₃Si(110)", "method": "r²SCAN+rVV10 single points in two plane-wave PAW programs, our DFT code and VASP 6.6.1 (at 600 eV, mostly on its GW or hard potentials, with real-space projectors and from a rough start in RPBE), on a saddle and the minima on its two sides, as rev-vdW-DF2 made them from a learned potential's path. They share the slab of 72 atoms, the k-mesh and the smearing. Both values are without spin, so that they can be compared. rev-vdW-DF2 found no moment at the saddle, though r²SCAN may have a lower, magnetic state. The minima needn't be the lowest states of the reactants and products, and a star marks what is adsorbed. This tests the programs, and says nothing of the functional's own error.", "bonded": {"before": "C to 2 Mo and 1 Si; N to 1 Si", "top": "C to 2 Mo and 1 Si; N to 1 Si", "after": "C to 2 Mo and 1 Si; N to 1 Mo and 1 Si"}, "top_above_the_minimum_before_it_eV": {"our DFT code": 0.198, "VASP": 0.199, "difference": "0.001 eV, 0.5% of their mean size"}, "top_above_the_minimum_after_it_eV": {"our DFT code": 1.652, "VASP": 1.65, "difference": "0.002 eV, 0.1% of their mean size"}, "run_times": ["r²SCAN+rVV10 single point on a slab in our DFT code, with a search for lower electronic states, 3 runs (77 atoms): 118 to 188 s each on 16 vCPUs (AMD EPYC, Intel Xeon)."]}